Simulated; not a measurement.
{"material": "P2₁/c Bi₂O₃(10-1) on Cmc2₁ SrBi₂Ta₂O₉(100)", "family": "junctions of semiconductors and insulators", "design": {"substrate": "SrBi2Ta2O9", "film": "Bi2O3", "fit": 1}, "method": "One abrupt interface between two stoichiometric slabs in vacuum, at 0 K, with the film strained to the substrate. Indices are on the axes of each space group's standard setting. Each crystal was relaxed beforehand in r²SCAN+rVV10 in VASP. The learned potential PET-MAD ranked its faces and endings, and with D3 chose the arrangement, and but for magnetic metals and some other magnets set the film's thinning and inner displacements and each slab's far face, which DFT holds as they are. r²SCAN+rVV10 in our DFT code (PAW, 480 eV, dipole correction) relaxed up to 6 Å on each side of the interface, and the same atoms of each slab alone, for up to three pairs of endings. The values are those of the pair with the highest work of separation less the cost of its two cuts, which is the potential's less what the bare slabs gain in DFT. Band edges are those of the unstrained bulk crystals in HSE06, plus any spin–orbit shift, lined up by the atoms' potentials in each slab's middle, and followed to the interface along any field there. The spin–orbit shifts of SrBi₂Ta₂O₉ and Bi₂O₃ are HSE06's own, on that build. They're how far the whole zone's edges move, against the mean potential, when the coupling is turned on.", "check_against_measurements": {"summary": "The valence offsets were compared with published measurements on 103 pairs, whatever face was measured, and the conduction offsets on 40, many of them derived from measured gaps. They were 0.91 and 0.93 eV off (root mean square). Half of the valence offsets were within 0.38 eV, but 19 missed by over 1 eV, and the worst by 3.9 eV. Sorted afterwards, those with a face that is said to be made neutral by a partly filled plane, or with a warning of a field, did no better than predicting no change, and those with a gap of over 6 eV were about 1.2 eV off. The work and the dipole are unchecked. About a fifth of the library was added after this comparison: most of its magnets, ordered alloys and semimetals, every crystal of over 24 atoms, and those with Pr, Nd or a noble gas.", "properties": {"valence offset": {"bar": "missed, with a mean error in a change of 0.92 eV, against a bar of 0.35 and 1.76 for predicting no change", "least_change_taken_as_resolved": "0.95 eV"}, "conduction offset": {"bar": "missed, with a mean error in a change of 0.70 eV, against a bar of 0.35 and 1.42 for predicting no change", "least_change_taken_as_resolved": "0.95 eV"}}}, "known_limit": "Our DFT code often warns that a k-mesh, which is shifted off Γ, lacks the crystal's symmetry. For 107 bulk crystals with that warning, the HSE06 gaps were within 0.1 eV of VASP's. Its effect on the slabs is untested.", "warnings": ["Only those faces of SrBi₂Ta₂O₉ that have small cells were tried, so it may have one of lower energy.", "Nothing tests how far the two crystals would react in time, or whether this interface could be grown. Other faces, endings or oxygen contents can give very different values."], "caution": "Some of these results are doubtful; see the notes after them.", "substrate": {"formula": "SrBi2Ta2O9", "space_group": "Cmc2_1", "lattice_lengths_A": [24.755, 5.533, 5.518], "face": "(100)", "cells_in_the_ending": 1, "outer_planes_before_relaxing": "O₂, Bi₂ at 1.3 Å, O₂ at 2.3 Å (the cut goes through a plane of O₄, and leaves it partly filled, with O₂)", "on_the_relaxed_bare_face": "each element's outermost atom lies at a depth of 0.0 Å for O, 0.1 Å for Bi, 4.1 Å for Ta and 6.2 Å for Sr", "hse06_gap_eV": 3.74, "r2scan_rvv10_gap_without_spin_orbit_coupling_eV": 2.9, "spin_orbit_coupling_included": true, "bare_ionisation_energy_eV": 6.72, "bare_electron_affinity_eV": 2.98}, "film": {"formula": "Bi2O3", "space_group": "P2_1/c", "lattice_lengths_A": [5.869, 8.058, 7.445], "face": "(10-1)", "cells_in_the_ending": 1, "outer_planes_before_relaxing": "BiO, BiO at 0.7 Å, O at 1.0 Å, O₂ at 1.9 Å (the cut goes through a plane of Bi₂O₂, and leaves it partly filled, with BiO)", "on_the_relaxed_bare_face": "each element's outermost atom lies at a depth of 0.0 Å for O and 0.1 Å for Bi", "note": "The lattice lengths are the unstrained crystal's, and the bare levels the strained film's.", "hse06_gap_eV": 2.94, "r2scan_rvv10_gap_without_spin_orbit_coupling_eV": 2.6, "spin_orbit_coupling_included": true, "bare_ionisation_energy_eV": 5.46, "bare_electron_affinity_eV": 2.52}, "fit": "1 cell of Bi₂O₃(10-1) on 2 of SrBi₂Ta₂O₉(100), with [010] along [01-1], in 61.1 Å² and 182 atoms; the film is strained by +4.3% and −3.0% in the plane and −0.5% along its normal", "values": {"valence_offset_eV": 1.24, "conduction_offset_eV": 0.43, "work_of_separation_J_per_m2": 0.48, "shortest_distance_across_A": 2.08, "interface_dipole_eV": -0.02, "alignment": "staggered (type II), with the lower conduction edge in SrBi₂Ta₂O₉ and the higher valence edge in Bi₂O₃"}, "standard_errors": {}, "definitions": {"valence_offset_eV": "The film's valence edge less the substrate's.", "conduction_offset_eV": "The film's conduction edge less the substrate's.", "work_of_separation_J_per_m2": "The energy to part the interface into two relaxed slabs, with the film still strained.", "shortest_distance_across_A": "The shortest distance between an atom of the substrate and one of the film.", "interface_dipole_eV": "How far joining raises the film's levels against the substrate's, from where a common vacuum level puts them."}, "search": ["the learned potential PET-MAD, with D3's dispersion, relaxed 32 placings, and has a work of separation of 0.49 J/m² for this one", "SrBi₂Ta₂O₉ ends, before relaxing and in one cell of its face, in O₂, Bi₂ at 1.3 Å, O₂ at 2.3 Å (the cut goes through a plane of O₄, and leaves it partly filled, with O₂)", "Bi₂O₃ ends, before relaxing and in one cell of its face, in BiO, BiO at 0.7 Å, O at 1.0 Å, O₂ at 1.9 Å (the cut goes through a plane of Bi₂O₂, and leaves it partly filled, with BiO)"], "other_endings": [], "bonding": "shortest distance across 2.08 Å (O–Bi, the film's atom first); contacts within 1.17 times their covalent radii and 0.7 Å of both atoms' shortest: O–Bi 1.6 per nm² at 2.08 Å, Bi–O 1.6 per nm² at 2.50 Å", "structure": {"cell_A": [[5.518, 5.533, 0.0], [-5.518, 5.533, 0.0], [0.0, 0.0, 60.48]], "symbols": "O O Bi Bi O O Ta Ta O O O O Sr Sr O O O O O O Ta Ta O O Bi Bi O O O O Bi Bi O O Ta Ta O O O O Sr Sr O O O O Ta Ta O O O O Bi Bi O O O O Bi Bi O O Ta Ta O O O O Sr Sr O O O O O O Ta Ta O O Bi Bi O O O O Bi Bi O O Ta Ta O O O O Sr Sr O O O O Ta Ta O O O O Bi Bi O O Bi O Bi O O O O Bi Bi O O Bi Bi O O O O Bi Bi O O Bi Bi O O O O Bi Bi O O Bi Bi O O O O Bi Bi O O Bi Bi O O O O Bi Bi O O Bi Bi O O O O Bi Bi O O Bi Bi O O O O Bi O Bi", "substrate_atoms": 112, "positions_from_the_learned_potential_A": [[-4.12, 5.88, 7.48], [4.15, 5.21, 7.48], [-0.22, 6.48, 8.59], [2.54, 4.6, 8.57], [-2.65, 6.31, 9.89], [0.11, 4.76, 9.89], [-2.68, 6.89, 11.69], [0.07, 4.18, 11.69], [-1.22, 8.24, 11.63], [1.53, 2.82, 11.63], [-4.07, 5.57, 12.15], [4.2, 5.49, 12.15], [2.79, 4.14, 13.76], [0.03, 1.39, 13.76], [0.13, 3.92, 13.76], [-2.63, 7.14, 13.76], [4.17, 5.45, 15.48], [-4.11, 5.62, 15.48], [1.6, 2.88, 15.86], [-1.15, 8.18, 15.86], [0.07, 4.16, 15.87], [-2.69, 6.91, 15.87], [0.15, 4.5, 17.71], [-2.61, 6.57, 17.71], [2.55, 4.32, 18.71], [-0.21, 6.75, 18.71], [1.3, 2.82, 19.92], [-1.46, 8.25, 19.92], [4.06, 5.48, 19.98], [-4.22, 5.59, 19.98], [-0.21, 9.52, 21.2], [-2.97, 7.08, 21.2], [2.91, 3.8, 22.19], [0.15, 1.73, 22.19], [2.83, 4.14, 24.04], [0.07, 1.39, 24.04], [4.36, 5.42, 24.04], [-3.91, 5.65, 24.04], [1.41, 2.85, 24.43], [-1.35, 8.22, 24.43], [-2.73, 6.91, 26.14], [0.03, 4.16, 26.14], [0.13, 1.16, 26.14], [2.89, 4.38, 26.14], [-1.33, 8.27, 27.81], [1.44, 2.8, 27.76], [0.07, 1.4, 28.2], [2.81, 4.14, 28.23], [-3.99, 5.57, 28.23], [4.28, 5.48, 28.25], [0.14, 1.84, 30.02], [2.75, 3.65, 30.07], [-2.28, 7.38, 31.09], [0.04, 10.19, 32.16], [-1.36, 8.6, 32.5], [1.56, 1.81, 32.47], [1.39, 5.88, 7.48], [-1.36, 5.21, 7.48], [-0.22, 0.95, 8.59], [-2.98, 4.6, 8.57], [2.87, 6.31, 9.89], [0.11, 10.29, 9.89], [2.83, 6.89, 11.69], [0.07, 9.71, 11.69], [-1.22, 2.71, 11.63], [1.53, 8.35, 11.63], [1.44, 5.57, 12.15], [-1.31, 5.49, 12.15], [-2.73, 4.14, 13.76], [0.03, 6.92, 13.76], [0.13, 9.46, 13.76], [2.89, 7.14, 13.76], [-1.35, 5.45, 15.48], [1.41, 5.62, 15.48], [1.6, 8.42, 15.86], [-1.15, 2.65, 15.86], [0.07, 9.69, 15.87], [2.83, 6.91, 15.87], [0.15, 10.03, 17.71], [2.91, 6.57, 17.71], [-2.97, 4.32, 18.71], [-0.21, 1.22, 18.71], [1.3, 8.35, 19.92], [-1.46, 2.71, 19.92], [-1.46, 5.48, 19.98], [1.3, 5.59, 19.98], [-0.21, 3.98, 21.2], [2.55, 7.08, 21.2], [-2.61, 3.8, 22.19], [0.15, 7.27, 22.19], [-2.69, 4.14, 24.04], [0.07, 6.93, 24.04], [-1.15, 5.42, 24.04], [1.6, 5.65, 24.04], [1.41, 8.38, 24.43], [-1.35, 2.68, 24.43], [2.79, 6.91, 26.14], [0.03, 9.69, 26.14], [0.13, 6.69, 26.14], [-2.63, 4.38, 26.14], [-1.32, 2.72, 27.77], [1.46, 8.33, 27.85], [0.07, 6.96, 28.24], [-2.66, 4.16, 28.2], [1.53, 5.59, 28.26], [-1.24, 5.5, 28.21], [0.03, 7.36, 30.07], [-2.51, 3.71, 30.06], [2.36, 7.47, 31.01], [0.03, 3.0, 31.77], [-1.46, 1.69, 32.34], [1.6, 8.79, 32.47], [3.57, 6.32, 52.86], [-0.98, 9.85, 53.0], [-4.56, 4.62, 52.28], [1.98, 8.15, 52.13], [-0.12, 1.3, 51.95], [-0.79, 6.87, 50.95], [2.83, 5.66, 51.05], [-1.95, 8.78, 50.85], [-1.67, 5.0, 50.28], [0.13, 9.49, 50.47], [0.32, 3.76, 50.18], [1.4, 7.29, 50.28], [-0.15, 1.75, 49.74], [-3.42, 6.46, 49.53], [-2.3, 2.76, 49.27], [3.45, 3.5, 48.68], [-1.05, 5.32, 48.28], [1.11, 4.69, 48.13], [-0.32, 10.06, 47.65], [0.77, 2.63, 47.63], [0.83, 8.09, 47.58], [-2.79, 7.02, 47.56], [-2.64, 2.91, 47.09], [3.55, 6.27, 46.87], [-3.74, 5.2, 46.63], [0.97, 4.94, 45.92], [-0.81, 9.4, 45.68], [-0.13, 7.23, 45.45], [0.02, 3.11, 44.98], [1.92, 7.63, 44.99], [-3.51, 7.51, 44.89], [3.08, 5.6, 44.9], [-3.85, 5.44, 44.42], [-1.72, 4.8, 44.2], [-0.66, 1.04, 43.95], [-0.39, 7.37, 43.25], [0.67, 3.6, 43.0], [2.81, 2.97, 42.77], [1.41, 8.33, 42.3], [-3.06, 6.43, 42.31], [2.56, 6.31, 42.21], [-1.07, 5.3, 42.22], [-0.91, 1.17, 41.74], [-0.24, 10.07, 41.52], [-2.01, 3.46, 41.28], [2.7, 3.2, 40.57], [0.92, 7.67, 40.33], [1.6, 5.5, 40.1], [-3.78, 6.93, 39.64], [3.65, 5.86, 39.61], [-1.81, 5.76, 39.57], [-0.7, 9.42, 39.54], [-2.16, 3.71, 39.05], [0.01, 3.07, 38.91], [-4.45, 4.89, 38.53], [1.26, 5.64, 37.94], [-3.12, 7.5, 37.68], [-0.89, 6.65, 37.51], [3.13, 6.56, 36.91], [-1.35, 4.65, 37.04], [-1.09, 9.92, 36.71], [0.64, 3.4, 36.92], [-4.6, 5.14, 36.31], [1.82, 8.17, 35.89], [-0.21, 1.5, 36.26], [-0.84, 7.13, 35.29], [2.36, 5.56, 35.18], [-1.94, 9.07, 34.87], [-0.21, 10.16, 34.22], [1.08, 7.11, 34.29]], "relaxed_positions_A": [[-4.12, 5.88, 7.48], [4.15, 5.21, 7.48], [-0.22, 6.48, 8.59], [2.54, 4.6, 8.57], [-2.65, 6.31, 9.89], [0.11, 4.76, 9.89], [-2.68, 6.89, 11.69], [0.07, 4.18, 11.69], [-1.22, 8.24, 11.63], [1.53, 2.82, 11.63], [-4.07, 5.57, 12.15], [4.2, 5.49, 12.15], [2.79, 4.14, 13.76], [0.03, 1.39, 13.76], [0.13, 3.92, 13.76], [-2.63, 7.14, 13.76], [4.17, 5.45, 15.48], [-4.11, 5.62, 15.48], [1.6, 2.88, 15.86], [-1.15, 8.18, 15.86], [0.07, 4.16, 15.87], [-2.69, 6.91, 15.87], [0.15, 4.5, 17.71], [-2.61, 6.57, 17.71], [2.55, 4.32, 18.71], [-0.21, 6.75, 18.71], [1.3, 2.82, 19.92], [-1.46, 8.25, 19.92], [4.06, 5.48, 19.98], [-4.22, 5.59, 19.98], [-0.21, 9.52, 21.2], [-2.97, 7.08, 21.2], [2.91, 3.8, 22.19], [0.15, 1.73, 22.19], [2.83, 4.14, 24.04], [0.07, 1.39, 24.04], [4.36, 5.42, 24.04], [-3.91, 5.65, 24.04], [1.41, 2.85, 24.43], [-1.35, 8.22, 24.43], [-2.73, 6.91, 26.14], [0.03, 4.16, 26.14], [0.13, 1.16, 26.14], [2.89, 4.38, 26.14], [-1.33, 8.26, 27.82], [1.44, 2.81, 27.77], [0.08, 1.4, 28.2], [2.82, 4.14, 28.23], [-3.98, 5.59, 28.24], [4.28, 5.48, 28.25], [0.13, 1.85, 30.02], [2.76, 3.64, 30.07], [-2.27, 7.37, 31.1], [0.04, 10.18, 32.17], [-1.37, 8.6, 32.5], [1.55, 1.78, 32.47], [1.39, 5.88, 7.48], [-1.36, 5.21, 7.48], [-0.22, 0.95, 8.59], [-2.98, 4.6, 8.57], [2.87, 6.31, 9.89], [0.11, 10.29, 9.89], [2.83, 6.89, 11.69], [0.07, 9.71, 11.69], [-1.22, 2.71, 11.63], [1.53, 8.35, 11.63], [1.44, 5.57, 12.15], [-1.31, 5.49, 12.15], [-2.73, 4.14, 13.76], [0.03, 6.92, 13.76], [0.13, 9.46, 13.76], [2.89, 7.14, 13.76], [-1.35, 5.45, 15.48], [1.41, 5.62, 15.48], [1.6, 8.42, 15.86], [-1.15, 2.65, 15.86], [0.07, 9.69, 15.87], [2.83, 6.91, 15.87], [0.15, 10.03, 17.71], [2.91, 6.57, 17.71], [-2.97, 4.32, 18.71], [-0.21, 1.22, 18.71], [1.3, 8.35, 19.92], [-1.46, 2.71, 19.92], [-1.46, 5.48, 19.98], [1.3, 5.59, 19.98], [-0.21, 3.98, 21.2], [2.55, 7.08, 21.2], [-2.61, 3.8, 22.19], [0.15, 7.27, 22.19], [-2.69, 4.14, 24.04], [0.07, 6.93, 24.04], [-1.15, 5.42, 24.04], [1.6, 5.65, 24.04], [1.41, 8.38, 24.43], [-1.35, 2.68, 24.43], [2.79, 6.91, 26.14], [0.03, 9.69, 26.14], [0.13, 6.69, 26.14], [-2.63, 4.38, 26.14], [-1.32, 2.72, 27.77], [1.45, 8.34, 27.85], [0.07, 6.96, 28.25], [-2.66, 4.15, 28.21], [1.54, 5.6, 28.27], [-1.23, 5.5, 28.23], [0.03, 7.36, 30.07], [-2.52, 3.68, 30.05], [2.35, 7.45, 31.03], [0.02, 2.97, 31.8], [-1.47, 1.66, 32.35], [1.63, 8.8, 32.46], [3.59, 6.29, 52.86], [-0.97, 9.81, 53.01], [-4.55, 4.59, 52.29], [1.99, 8.12, 52.13], [-0.11, 1.27, 51.95], [-0.78, 6.83, 50.96], [2.85, 5.62, 51.06], [-1.93, 8.75, 50.85], [-1.66, 4.96, 50.28], [0.14, 9.45, 50.47], [0.33, 3.73, 50.18], [1.41, 7.25, 50.28], [-0.13, 1.72, 49.75], [-3.41, 6.43, 49.53], [-2.28, 2.73, 49.28], [3.46, 3.46, 48.68], [-1.04, 5.29, 48.29], [1.12, 4.66, 48.14], [-0.3, 10.02, 47.66], [0.78, 2.6, 47.64], [0.85, 8.05, 47.59], [-2.77, 6.98, 47.56], [-2.62, 2.87, 47.1], [3.57, 6.24, 46.87], [-3.72, 5.16, 46.63], [0.99, 4.9, 45.93], [-0.79, 9.37, 45.68], [-0.12, 7.19, 45.46], [0.04, 3.07, 44.98], [1.93, 7.59, 44.99], [-3.49, 7.48, 44.9], [3.09, 5.57, 44.91], [-3.84, 5.4, 44.43], [-1.7, 4.77, 44.2], [-0.64, 1.0, 43.96], [-0.37, 7.34, 43.25], [0.69, 3.57, 43.01], [2.82, 2.94, 42.78], [1.42, 8.29, 42.31], [-3.04, 6.39, 42.31], [2.57, 6.28, 42.22], [-1.06, 5.27, 42.22], [-0.89, 1.14, 41.75], [-0.22, 10.04, 41.52], [-1.99, 3.43, 41.28], [2.71, 3.17, 40.58], [0.94, 7.64, 40.33], [1.61, 5.46, 40.11], [-3.76, 6.89, 39.65], [3.67, 5.83, 39.61], [-1.8, 5.74, 39.58], [-0.69, 9.39, 39.55], [-2.14, 3.67, 39.08], [0.03, 3.07, 38.92], [-4.44, 4.85, 38.54], [1.31, 5.59, 37.95], [-3.08, 7.45, 37.69], [-0.88, 6.64, 37.52], [3.19, 6.52, 36.96], [-1.33, 4.64, 37.04], [-1.12, 9.96, 36.72], [0.65, 3.41, 36.93], [-4.57, 5.13, 36.34], [1.75, 8.24, 35.98], [-0.19, 1.5, 36.29], [-0.88, 7.15, 35.32], [2.38, 5.63, 35.18], [-1.96, 9.09, 34.88], [-0.18, 10.1, 34.24], [1.08, 7.19, 34.36]], "largest_force_eV_per_A": 0.065}, "notes_on_the_results": {"warnings": ["SrBi₂Ta₂O₉'s bare levels, and so the dipole, are those of its partly filled plane, and may be far from a real surface's. So may the line-up, where the crystals hardly bond.", "Bi₂O₃'s bare levels, and so the dipole, are those of its partly filled plane, and may be far from a real surface's. So may the line-up, where the crystals hardly bond.", "The joined cell has rearranged, moving an atom of Bi in SrBi₂Ta₂O₉ by 1.3 Å, and another search could end elsewhere.", "Alone, the slab of SrBi₂Ta₂O₉ has rearranged, moving an atom of O by 2.9 Å. Its bare levels are that slab's, and the work is measured against it.", "The comparison with measurements had no search of the whole zone, and took every spin–orbit shift from r²SCAN, so it doesn't test how the edges of SrBi₂Ta₂O₉ and Bi₂O₃ are found here."]}, "run_times": ["structure search with the learned potential PET-MAD and D3 (182 atoms): 475 s on 16 vCPUs (Intel Xeon).", "r²SCAN+rVV10 potentials and edges of a bulk crystal in our DFT code, 2 runs (20 to 28 atoms): 8 to 16 s each on 16 vCPUs (AMD EPYC).", "HSE06 band edges of a bulk crystal in our DFT code, 2 runs (20 to 28 atoms): 19 to 33 s each on 60 vCPUs (AMD EPYC, Intel Xeon).", "r²SCAN+rVV10 relaxation of a slab in our DFT code, 3 runs (70 to 182 atoms): 49 to 416 s each on 16 vCPUs (AMD EPYC, Intel Xeon).", "r²SCAN+rVV10 single point of a slab in our DFT code (182 atoms): 235 s on 60 vCPUs (Intel Xeon).", "r²SCAN+rVV10 single point of a slab in our DFT code, 2 runs (70 to 112 atoms): 70 to 137 s each on 16 vCPUs (Intel Xeon).", "HSE06 band edges of SrBi₂Ta₂O₉, at listed points and over the zone, in our DFT code (28 atoms): 77 s on 16 vCPUs (AMD EPYC).", "HSE06 band edges of SrBi₂Ta₂O₉ over the zone, without and with spin–orbit coupling, each started from r²SCAN, in our DFT code (28 atoms): 733 s on 16 vCPUs (Intel Xeon).", "HSE06 band edges of Bi₂O₃, at listed points and over the zone, in our DFT code (20 atoms): 18 s on 16 vCPUs (AMD EPYC).", "HSE06 band edges of Bi₂O₃ over the zone, without and with spin–orbit coupling, each started from r²SCAN, in our DFT code (20 atoms): 169 s on 16 vCPUs (Intel Xeon)."]}